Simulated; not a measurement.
{"series": "Single impacts of He on bare W(100), along the normal, aimed at point 4 of an evenly scattered sequence", "what_changes": "the impact's energy", "about": "These values are gathered from the members' own records, and the series may have further members that aren't given here. A pair of members is compared in the methods that have both. The methods disagree on it if two put it in opposite orders, each by more than any stated margin, and it's otherwise too close to tell if one is within that margin. Signs are counted likewise. A percentage is null where the mean size is within the margin. Agreement between methods doesn't show that they're right.", "quantities": [{"quantity": "the share of its energy that the projectile takes away, in %", "methods_and_checks": ["Each value is from one trajectory of a neutral atom into a slab at rest, by Born–Oppenheimer dynamics in VASP in the functional that is named. In r²SCAN this method passed our check against measured scattering and trapping of noble gases on Pt and W, which doesn't test damage or sputtering. The periodic cells are small, which can change what leaves and the damage. Such cells were tested against much larger ones with Ar, on a learned potential. Where either cell lost an atom off its top, both lost as many in about 70%. The counts of broken bonds differed by 28% of their mean. Bonds are judged by distance."], "members": [{"member": "8 eV", "note": "In r²SCAN: The He is reflected, and keeps 7.64 eV (95.5% of its energy). Nothing else leaves within 111 fs. No bond is left broken or new.", "r²SCAN": 95.5}, {"member": "15 eV", "note": "In r²SCAN: The He is reflected, and keeps 14.15 eV (94.3% of its energy). Nothing else leaves within 99 fs. No bond is left broken or new.", "r²SCAN": 94.3}, {"member": "25 eV", "note": "In r²SCAN: The He is reflected, and keeps 21.60 eV (86.4% of its energy). Nothing else leaves within 110 fs. No bond is left broken or new.", "r²SCAN": 86.4}]}, {"quantity": "the projectile's greatest depth beneath the host's highest atom, in Å", "methods_and_checks": ["Each value is from one trajectory of a neutral atom into a slab at rest, by Born–Oppenheimer dynamics in VASP in the functional that is named. In r²SCAN this method passed our check against measured scattering and trapping of noble gases on Pt and W, which doesn't test damage or sputtering."], "members": [{"member": "8 eV", "r²SCAN": -0.92}, {"member": "15 eV", "r²SCAN": -0.67}, {"member": "25 eV", "r²SCAN": -0.1}]}, {"quantity": "the greatest kinetic energy of any of the slab's atoms, in eV", "methods_and_checks": ["Each value is from one trajectory of a neutral atom into a slab at rest, by Born–Oppenheimer dynamics in VASP in the functional that is named. In r²SCAN this method passed our check against measured scattering and trapping of noble gases on Pt and W, which doesn't test damage or sputtering."], "members": [{"member": "8 eV", "r²SCAN": 0.33}, {"member": "15 eV", "r²SCAN": 0.54}, {"member": "25 eV", "r²SCAN": 1.67}]}, {"quantity": "the potential energy at the step with the greatest force on the projectile, in eV", "methods_and_checks": ["Single points in VASP on structures from one r²SCAN trajectory for each member, counted from the slab at rest and the projectile far away. All the methods share those structures, and what an impact leaves is partly chance, so their agreement doesn't make a jump between members a trend. No such energy has been checked against a measurement."], "members": [{"member": "8 eV", "r²SCAN": 6.01, "r²SCAN+rVV10": 5.97, "PBEsol": 5.66, "RPBE": 6.35}, {"member": "15 eV", "r²SCAN": 9.76, "r²SCAN+rVV10": 9.71, "PBEsol": 9.34, "RPBE": 10.11}, {"member": "25 eV", "r²SCAN": 22.54, "r²SCAN+rVV10": 22.5, "PBEsol": 22.01, "RPBE": 22.98}], "agreement": {"margin": 0.2, "all methods": {"on_each_member's_sign": {"agree": 3, "disagree": 0}, "on_each_pair's_order": {"agree": 3, "disagree": 0}}, "r²SCAN+rVV10 against r²SCAN": {"on_each_member's_sign": {"agree": 3, "disagree": 0}, "on_each_pair's_order": {"agree": 3, "disagree": 0}, "mean_difference": -0.0433, "mean_absolute_difference_as_percent_of_the_mean_size": 0.3, "mean_absolute_difference_in_changes_between_members_as_percent_of_their_mean_size": 0.1}, "PBEsol against r²SCAN": {"on_each_member's_sign": {"agree": 3, "disagree": 0}, "on_each_pair's_order": {"agree": 3, "disagree": 0}, "mean_difference": -0.433, "mean_absolute_difference_as_percent_of_the_mean_size": 3.4, "mean_absolute_difference_in_changes_between_members_as_percent_of_their_mean_size": 1.1}, "RPBE against r²SCAN": {"on_each_member's_sign": {"agree": 3, "disagree": 0}, "on_each_pair's_order": {"agree": 3, "disagree": 0}, "mean_difference": 0.377, "mean_absolute_difference_as_percent_of_the_mean_size": 2.9, "mean_absolute_difference_in_changes_between_members_as_percent_of_their_mean_size": 0.6}}}]}